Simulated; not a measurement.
{"property": "nucleation of a metal on a surface: a small cluster, flat against heaped", "metal": "In", "atoms": 4, "substrate": "Al(111)", "series": ["In clusters on Al(111), by the number of atoms", "Clusters of 4 atoms on Al(111), by the metal", "Clusters of 4 In atoms, by the substrate"], "slab": "The slab was cut from the bulk crystal, and its lowest 32 atoms are held. Its cell has 64 atoms.", "method": "Plane-wave PAW DFT, with a dipole correction, a 3×3 k-mesh and 0.15 eV of Gaussian smearing, from which the energies are extrapolated to none. r²SCAN+rVV10 (cutoff 450 eV) chose the structures. RPBE (420 eV) and PBEsol (420 eV) relaxed those again wherever they give a value, with no wider search. Each of these has its own lattice constant. In the DFT code each final energy had a search for lower electronic states with collinear spins, which doesn't try every magnetic order. There is no spin–orbit, zero-point or thermal term, and no vibrations were calculated. The free atom is in each method's lowest state, which needn't be the real atom's.", "search": "The learned potentials PET-MAD-S v1.6.0 and PET-OMat-S v1.0.0 (with D3) relaxed 200 random, grown and altered starts, and any that split or came within 4.3 Å of its periodic image was dropped. r²SCAN+rVV10 at 450 eV on a 2×2 k-mesh shifted off Γ began to relax 17 of their low structures, and went on with 8, of which 4 had the full settings. A potential also chose some of the relaxations' steps, but every structure here ends on DFT's own forces (at most 0.06 eV/Å, or 0.08 in the other relaxed methods).", "definitions": "A cluster is heaped if an atom sits on top of others, or stands over 1.2 Å above one and clearly further from the slab, so an upright one counts. Any other is called flat, and can be tilted, puckered or even three-dimensional. Either may be a saddle. One under which a bond of the slab has parted counts apart, as reacted. Reactions, alloying and defects weren't searched for. But for their difference, the energies are of the lower of flat and heaped, and a positive binding is a gain.", "known_errors": "This method missed our own marks against measurements. In r²SCAN+rVV10, dimers' binding on metals had a median error of 47% (0.09 eV; always guessing the measured median gives 34%), too strong in 6 of 14, with the right sign in 10 of 11 changes over 0.1 eV. Lone atoms' binding, nearly all on metals, had a median error of 26% (0.53 eV; always guessing the measured median gives 15%), too strong in 21 of 26, with the right sign in 48 of 62 changes over 0.1 eV. Whether the flat cluster of six is the lower gave the observed wetting in 50 of 59 pairs, and wrongly said 'wets' in 9 and 'does not wet' in 0, while guessing that metals alone are wetted gets 50. No nitride, silica or passivated face was among these. A search of twice the effort from another seed, on 25 random pairs of this sort, ended over 0.1 eV lower for 8 of 129 structures and as much higher for 1 (by at most 1.2 eV, or 11% of that one's binding against free atoms). It found 6 forms that the first hadn't, and missed 3. With a denser mesh (and a metal one layer thicker) or a wider sheet, the binding per atom of 12 clusters of four against free atoms moved by at most 0.09 eV (2%). Heaped less flat moved by at most 0.11 eV (10% of its mean size), but for one case whose new search missed the lowest heap, by 2.0 eV.", "doubts": ["Some of these results are doubtful; see the notes after them."], "energies_eV": {"heaped less flat, for the whole cluster (positive if flat is lower)": {"r²SCAN+rVV10": 0.52, "RPBE": 0.41, "PBEsol": 0.53}, "binding per atom, against lone adatoms": {"r²SCAN+rVV10": 0.22, "RPBE": 0.11, "PBEsol": 0.21}, "binding of the last atom, against a lone adatom": {"r²SCAN+rVV10": 0.36, "RPBE": 0.19, "PBEsol": 0.34}, "binding per atom, against free atoms": {"r²SCAN+rVV10": 2.63, "RPBE": 2.03, "PBEsol": 2.72}, "binding against two clusters, of 2 and 2 atoms": {"r²SCAN+rVV10": 0.48, "RPBE": 0.26, "PBEsol": 0.45}}, "agreement_on_the_sign": {"heaped less flat, for the whole cluster (positive if flat is lower)": "all 3 methods agree", "binding per atom, against lone adatoms": "all 3 methods agree"}, "structures_in_r²SCAN+rVV10": {"surface_cell_ang": [[11.28, 0.0], [5.64, 9.77]], "flat": {"shape": "planar", "raised_atoms": 0, "distances_between_neighbours_ang": [3.07, 3.09, 3.09, 3.09], "each_atom's_nearest_in_the_slab_ang": ["Al 2.89, Al 2.95, Al 3.01", "Al 2.88, Al 2.97, Al 3.01", "Al 2.88, Al 2.96, Al 3.01", "Al 2.88, Al 2.96, Al 3.03"], "heights_over_the_clean_slab's_highest_atom_but_H_ang": [2.41, 2.42, 2.42, 2.41], "largest_move_of_a_slab_atom_but_H_ang": 0.11, "atoms'_Hirshfeld_moments_muB": [0.0, 0.0, 0.0, 0.0], "moment_of_the_cell_muB": 0.0, "work_function_eV": 4.16, "binding_within_the_cluster_lifted_off_and_frozen_eV": 4.98, "binding_of_that_frozen_cluster_to_the_slab_eV": 5.53, "distance_to_its_periodic_image_ang": 7.1, "atoms_from_its_middle_ang": ["In 0.56 -2.10 -0.01", "In -2.11 -0.56 0.01", "In -0.57 2.09 0.01", "In 2.12 0.57 0.00"], "nearest_slab_atoms_ang": ["Al -3.56 -1.27 -2.38", "Al 3.59 1.24 -2.39", "Al -0.69 3.71 -2.38", "Al 0.72 -3.73 -2.39", "Al -0.72 -1.24 -2.52", "Al 0.71 1.23 -2.52", "Al -2.13 1.22 -2.42", "Al 2.15 -1.24 -2.42"]}, "heaped": {"shape": "three-dimensional", "raised_atoms": 1, "distances_between_neighbours_ang": [3.05, 3.05, 3.05, 3.21, 3.21, 3.21], "each_atom's_nearest_in_the_slab_ang": ["Al 5.10", "Al 2.77, Al 2.99, Al 2.99", "Al 2.77, Al 2.98, Al 2.99", "Al 2.77, Al 2.98, Al 2.99"], "heights_over_the_clean_slab's_highest_atom_but_H_ang": [4.77, 2.35, 2.35, 2.35], "largest_move_of_a_slab_atom_but_H_ang": 0.08, "atoms'_Hirshfeld_moments_muB": [0.0, 0.0, 0.0, 0.0], "moment_of_the_cell_muB": 0.0, "work_function_eV": 4.08, "binding_within_the_cluster_lifted_off_and_frozen_eV": 4.65, "binding_of_that_frozen_cluster_to_the_slab_eV": 5.34, "distance_to_its_periodic_image_ang": 8.1, "atoms_from_its_middle_ang": ["In 0.00 0.00 1.82", "In -0.01 1.85 -0.60", "In 1.61 -0.92 -0.60", "In -1.60 -0.93 -0.61"], "nearest_slab_atoms_ang": ["Al -0.01 3.32 -2.95", "Al 2.87 -1.67 -2.95", "Al -2.89 -1.67 -2.95", "Al 0.00 -1.68 -3.01", "Al 1.45 0.84 -3.01", "Al -1.46 0.84 -3.01"]}}, "lone_adatom": {"binding_against_the_free_atom_eV": {"r²SCAN+rVV10": 2.41, "RPBE": 1.91, "PBEsol": 2.51}, "in_r²SCAN+rVV10": {"each_atom's_nearest_in_the_slab_ang": ["Al 2.88, Al 2.88, Al 2.89"], "heights_over_the_clean_slab's_highest_atom_but_H_ang": [2.28], "largest_move_of_a_slab_atom_but_H_ang": 0.09, "atoms'_Hirshfeld_moments_muB": [0.0], "moment_of_the_cell_muB": 0.0, "work_function_eV": 4.09}}, "free_atom's_unpaired_electrons": {"r²SCAN+rVV10": 1.0, "RPBE": 1.0, "PBEsol": 1.0}, "clean_slab_in_r²SCAN+rVV10": {"work_function_eV": 4.14}, "other_runs": "Those of the lone adatom, the clean slab and the other references are in this pair's record of two atoms, and each smaller cluster's in its own.", "notes_on_the_results": {"doubts": ["With 4 In a learned potential gave a lower structure that came too near its periodic image, such as an endless chain, so a larger cell may hold a lower and longer shape."]}, "run_times": ["search for a cluster's structures on the learned potential PET-MAD-S v1.6.0 (68 atoms): 440 s on 8 vCPUs (AMD EPYC).", "search for a cluster's structures on the learned potential PET-OMat-S v1.0.0 (68 atoms): 233 s on 8 vCPUs (AMD EPYC).", "r²SCAN+rVV10 points of a first look at a cluster (first steps chosen on PET-MAD-S v1.6.0, corrected to them), in the DFT code, 10 runs (68 atoms): 39 to 101 s each on 8 vCPUs (AMD EPYC, AMD EPYC 9755, Intel Xeon).", "r²SCAN+rVV10 points of a first look at a cluster (first steps chosen on PET-OMat-S v1.0.0, corrected to them), in the DFT code, 7 runs (68 atoms): 36 to 76 s each on 8 vCPUs (AMD EPYC, AMD EPYC 9755, Intel Xeon).", "r²SCAN+rVV10 points that relax a cluster, with the search for lower states (first steps chosen on PET-OMat-S v1.0.0, corrected to them), in the DFT code, 4 runs (68 atoms): 179 to 544 s each on 16 vCPUs (Intel Xeon).", "RPBE points that relax a cluster, with the search for lower states (first steps chosen on PET-OMat-S v1.0.0, corrected to them), in the DFT code, 2 runs (68 atoms): 88 to 141 s each on 16 vCPUs (AMD EPYC, Intel Xeon).", "PBEsol points that relax a cluster, with the search for lower states (first steps chosen on PET-OMat-S v1.0.0, corrected to them), in the DFT code, 2 runs (68 atoms): 67 to 134 s each on 16 vCPUs (AMD EPYC, Intel Xeon).", "r²SCAN+rVV10 single points of a cluster lifted off its slab, with the search for lower states, in the DFT code, 2 runs (4 atoms): 92 to 104 s each on 8 vCPUs (AMD EPYC, Intel Xeon)."]}